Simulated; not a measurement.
{"formula": "Mn4P3", "space_group": "C2/m", "property": "altermagnetism and spin splitting", "method": {"name": "r²SCAN", "program": "dft", "known_error": "Its classing of a given order agreed with a second analysis for all 137 antiferromagnets in our tests, so it is as sure as the calculated order and structure."}, "notes": ["These values belong to the calculated collinear order, which may well not be the real one, and another order would have others.", "The remaining notes are on the crystal's structure and ground state.", "r²SCAN can give a metal moments that are too large, or that the real one lacks, and can choose the wrong order.", "r²SCAN's large moments on Mn made several metals' volumes over 5% too large in our tests."], "values": {"is_altermagnet": false, "largest_spin_moment_within_a_sphere_μB": 3.23}, "structure": {"cell": {"a": 12.918, "b": 3.34, "c": 8.953, "beta": 100.11}, "sites": [["Mn", "2a", 0, 0, 0], ["Mn", "2c", 0, 0, 0.5], ["Mn", "4i", 0.2191, 0, 0.1674], ["Mn", "4i", 0.3378, 0, 0.5702], ["Mn", "4i", 0.434, 0, 0.2621], ["P", "4i", 0.0643, 0, 0.2706], ["P", "4i", 0.1755, 0, 0.6473], ["P", "4i", 0.3616, 0, 0.0097]], "relaxed_in": "r²SCAN", "starting_structure": "a guess, made by putting other elements into another crystal's structure, and relaxing or resizing it with learned potentials"}, "ground_state": {"method": "r²SCAN", "program": "dft", "energy_above_hull_meV_per_atom": 2, "magnetic_order": "antiferromagnetic"}, "notes_on_the_results": {"notes": ["In the calculated order, spins are parallel out to 2.83 Å, and opposed in all of the Mn4–Mn4 pairs at 2.92 Å and in none of the Mn1–Mn3 pairs at 2.96 Å. An element's sites are numbered as they come in the structure. The real crystal's pattern can be another.", "It isn't an altermagnet, since a translation takes one spin's atoms to the other's, which makes the two spins' bands the same at every k-point. None of the orders that were searched is one."]}}